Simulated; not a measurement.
{"property": "ideal tensile strength", "host": "NbN", "host_structure": "rock-salt", "load": "tension along [1 1 1]", "series": ["Ideal strengths of rock-salt NbN", "The ideal strength of rock-salt crystals in tension along [1 1 1]"], "definition": "The crystal is stretched along [1 1 1], which is z, with its atoms and the other five stresses relaxed. The x axis is along [1 -1 0]. The ideal strength is the first peak of the true stress against the engineering strain, along a path that keeps the cell's periodicity and the symmetry that the load leaves. It is an upper bound for a crystal with no defects, and real ones usually fail far below it.", "method": "r²SCAN, PBEsol and RPBE each relaxed the crystal and followed its own path, in VASP 6.6.1 (a patched build), in a cell of 2 atoms with 6,859 k-points and Methfessel–Paxton smearing of 0.2 eV. All values are from plane waves to 600 eV and the PAW datasets Nb_sv_GW and N_GW_new. Stresses were corrected for the basis's Pulay stress. An optimiser of ours relaxed whatever the load's symmetry leaves free, until what was left should change the stress by about 1% or 0.02 GPa, though a point, even the peak, can be some 6% high where the crystal is about to give way. The highest point was then nudged, within that symmetry, and relaxed again more tightly. A fall of under 2% or 0.12 GPa isn't counted as a peak. The peak is the highest calculated point, so its strain can be off by half a step, and its stress can be about 2% low. The runs had no spin, and at the highest stress a start from parallel moments found no lower state. There is no spin–orbit coupling, zero-point motion or temperature.", "known_errors": "On the cases calculated so far, the main method missed its check against published measurements, most of them taken from abstracts or at second hand: the limit in tension should be at least the strength of the best whiskers, nanowires and sheets, and was 2.4 times that at the median of 31 axes. But it was over 10% below in 5, mostly fcc metals along [1 1 0], whose measurements are themselves doubtful. Over all, the order was right in 84% of the pairs whose measurements differ by over 30%. In a sample of cases, a finer k-mesh with less smearing moved most peaks by under 1%, but several metals' by up to 7%. Where a curve pauses, the mesh can also decide whether that pause counts as the first peak, and so change the value severalfold. Single points in a second code, our DFT code, on the same structures gave most peak stresses within 2%, and all over 1 GPa within 6%. A metal's first slope is less certain than its peak. ", "doubts": ["Some of these results are doubtful; see the notes after them."], "peak_stress_GPa": {"r2SCAN": 101.4, "PBEsol": 102.3, "RPBE": 89.5}, "agreement": "The methods span 12.8 GPa, or 13% of their mean size.", "strain_at_the_peak_percent": {"r2SCAN": 52.5, "PBEsol": 52.5, "RPBE": 50.0}, "how_the_path_ends": {"r2SCAN, PBEsol and RPBE": "The stress passes through a smooth peak."}, "earlier_instability": "Whether a distortion that the path forbids sets in earlier wasn't tested.", "peak_stress_over_modulus_under_this_load_r2SCAN": 0.551, "unstrained_crystal": {"space_group": "Fm-3m (225)", "conventional_cell_to_which_the_indices_refer": {"r2SCAN": {"a_ang": 4.411}, "PBEsol": {"a_ang": 4.381}, "RPBE": {"a_ang": 4.442}}, "modulus_under_this_load_from_the_elastic_constants_r2SCAN_GPa": 184, "the_same_from_a_parabola_through_the_path's_first_three_points_r2SCAN_GPa": 174, "structure_r2SCAN": {"cell_ang": [[-1.56, -0.9, 2.547], [1.56, -0.9, 2.547], [0.0, 1.801, 2.547]], "atoms_ang": ["Nb 0.000 0.000 0.000", "N 0.000 0.000 3.820"]}}, "path_r2SCAN": {"columns": ["strain_percent", "stress_GPa", "energy_meV_per_atom", "volume_change_percent", "strain_along_x_percent", "strain_along_y_percent", "the_Nb–N_bond_that_stretches_most_ang"], "rows": ["0.0 | 0.0 | 0.0 | 0.0 | 0.0 | 0.0 | 2.206", "1.0 | 1.8 | 0.6 | 0.2 | -0.4 | -0.4 | 2.207", "2.5 | 4.73 | 3.8 | 0.5 | -1.0 | -1.0 | 2.21", "5.0 | 10.1 | 15.8 | 1.1 | -1.9 | -1.9 | 2.216", "7.5 | 14.6 | 35.6 | 1.6 | -2.8 | -2.8 | 2.222", "10.0 | 18.2 | 61.5 | 2.1 | -3.7 | -3.7 | 2.23", "12.5 | 20.2 | 90.8 | 2.4 | -4.6 | -4.6 | 2.237", "15.0 | 25.5 | 124.9 | 3.0 | -5.4 | -5.4 | 2.247", "17.5 | 32.6 | 167.9 | 3.9 | -6.0 | -6.0 | 2.26", "20.0 | 40.5 | 221.6 | 4.9 | -6.5 | -6.5 | 2.274", "22.5 | 48.8 | 286.5 | 6.2 | -6.9 | -6.9 | 2.29", "25.0 | 57.1 | 363.0 | 7.5 | -7.3 | -7.3 | 2.307", "27.5 | 64.8 | 450.6 | 9.0 | -7.5 | -7.5 | 2.326", "30.0 | 71.6 | 547.9 | 10.4 | -7.8 | -7.8 | 2.344", "32.5 | 78.1 | 654.1 | 11.8 | -8.1 | -8.1 | 2.363", "35.0 | 84.0 | 768.5 | 13.6 | -8.3 | -8.3 | 2.384", "37.5 | 89.2 | 890.5 | 15.4 | -8.4 | -8.4 | 2.406", "40.0 | 93.6 | 1018.9 | 17.2 | -8.5 | -8.5 | 2.428", "42.5 | 97.1 | 1152.5 | 19.0 | -8.6 | -8.6 | 2.45", "45.0 | 99.4 | 1289.9 | 20.9 | -8.7 | -8.7 | 2.473", "47.5 | 100.8 | 1429.6 | 22.7 | -8.8 | -8.8 | 2.495", "50.0 | 101.4 | 1570.2 | 24.3 | -9.0 | -9.0 | 2.517", "52.5 | 101.4 | 1710.8 | 26.1 | -9.1 | -9.1 | 2.54", "55.0 | 101.1 | 1851.0 | 27.9 | -9.2 | -9.2 | 2.563", "57.5 | 100.2 | 1990.0 | 29.7 | -9.2 | -9.2 | 2.587", "60.0 | 98.4 | 2126.9 | 31.4 | -9.4 | -9.4 | 2.611"]}, "path_PBEsol_strain_percent_and_stress_GPa": "0.0 0.02; 1.0 1.94; 2.5 5.08; 5.0 10.8; 7.5 15.7; 10.0 19.7; 11.2 20.5; 12.5 21.7; 15.0 26.7; 17.5 33.5; 20.0 41.2; 22.5 49.2; 25.0 57.3; 27.5 64.9; 30.0 71.6; 32.5 78.0; 35.0 84.0; 37.5 89.3; 40.0 93.8; 42.5 97.5; 45.0 100.0; 47.5 101.5; 50.0 102.2; 52.5 102.3; 55.0 101.8; 57.5 100.5; 60.0 98.4", "path_RPBE_strain_percent_and_stress_GPa": "0.0 0.0; 1.0 1.74; 2.5 4.56; 5.0 9.63; 7.5 13.9; 10.0 17.4; 12.5 19.4; 15.0 24.1; 17.5 30.5; 20.0 37.5; 22.5 44.8; 25.0 52.1; 27.5 58.8; 30.0 64.8; 32.5 70.2; 35.0 75.2; 37.5 79.6; 40.0 83.3; 42.5 86.2; 45.0 88.1; 47.5 89.1; 50.0 89.5; 52.5 89.4; 55.0 88.7; 57.5 87.4", "at_the_highest_stress_r2SCAN": {"space_group": "R-3m (166)", "stresses_xx_yy_zz_yz_xz_xy_GPa_tension_positive": [-0.02, -0.02, 101.4, 0.0, 0.0, 0.0], "bonds_in_the_cell_with_their_lengths_unstrained_and_here_ang": ["6 Nb–N: 2.21 to 2.54"], "structure": {"cell_ang": [[-1.418, -0.819, 3.884], [1.418, -0.819, 3.884], [0.0, 1.638, 3.884]], "atoms_ang": ["Nb 0.000 0.000 0.000", "N 0.000 0.000 5.826"]}}, "notes_on_the_results": {"doubts": ["In r²SCAN this structure is unstable, or nearly so, even with no load: its lowest phonon is 10.63i THz at q = (1, 0, 0), and its stiffness's least eigenvalue 65 GPa. So the values are those of a crystal that may distort only as far as its cell and symmetry allow.", "The peak is far out, so a distortion that the path forbids may well set in much earlier."]}, "run_times": ["r²SCAN relaxation of the crystal, in VASP (2 atoms): 236 s on 16 vCPUs (AMD EPYC).", "r²SCAN relaxations along the path, in VASP, 2 runs (2 atoms): 498 to 1,260 s each on 16 vCPUs (AMD EPYC, Intel Xeon).", "r²SCAN single point at the peak, and a trial of moments, in VASP (2 atoms): 514 s on 16 vCPUs (AMD EPYC).", "r²SCAN phonons and stiffness of the unstrained crystal, in VASP (32 atoms): 1,717 s on 32 vCPUs (AMD EPYC).", "PBEsol relaxation of the crystal, in VASP (2 atoms): 28 s on 16 vCPUs (Intel Xeon).", "PBEsol relaxations along the path, in VASP (2 atoms): 729 s on 16 vCPUs (AMD EPYC).", "RPBE relaxation of the crystal, in VASP (2 atoms): 28 s on 16 vCPUs (AMD EPYC).", "RPBE relaxations along the path, in VASP (2 atoms): 639 s on 16 vCPUs (AMD EPYC)."]}